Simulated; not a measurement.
{"property": "how strain changes a point defect's energies", "host": "zinc-blende GaAs", "formula": "GaAs", "defect": "an interstitial C", "symbol": "C_i", "method": "Plane-wave PAW DFT, in a supercell of 256 sites with one k-point away from Γ, Gaussian smearing of 0.01 eV and no symmetry, at 0 K and without vibrations, dispersion or spin–orbit coupling. Each charge starts from its own lowest site, structure and spin, which a search of many sites, rebonded shapes and random moves had found in r²SCAN and HSE06, without strain. Other low shapes or spins were tried again here, and any that came lower was taken. HSE06 relaxed the atoms to 0.005 eV/Å without strain, and to 0.01 at each strain of the series. DD-r²SCAN and r²SCAN each moved the atoms again, without strain. Each method has its own lattice and elastic constants, and its cutoff's middle is 390 eV in HSE06, 450 eV in DD-r²SCAN and 450 eV in r²SCAN. DD-r²SCAN is a dielectric-dependent global hybrid on r²SCAN, whose 8.6% of exact exchange is the inverse of r²SCAN's optical permittivity. G₀W₀ gives only the slope of the host's gap, on r²SCAN's orbitals and lattice and among 6×6×6 k-points, and warned that its gap or screening isn't converged. Each relaxed cell was searched for lower electronic states, with an open shell's net spin held. A strained one starts from the unstrained structure and magnetic order, so another form may come lower under strain. Dipoles come from the stress less the perfect supercell's, averaged over the defect's own symmetry. Charged formation energies have Kumagai and Oba's correction, with r²SCAN's static permittivity and its slope in the strain. Their dipoles take the band edge's own slope, in place of the program's estimated offset.", "known_error": "Against measurements, and as a share of their mean size, HSE06 missed the volumes of 12 dopants in Si, Ge, GaAs and diamond by 20% on average, the pressure shifts of 16 levels in Si, Ge, GaAs and InP by 19%, and the traceless dipoles of 6 defects in Si and diamond by 26%, with every clear sign right. Most of those levels' shifts are largely the band's own. No other host was checked, and so no oxide or nitride.", "definitions": "Strain and stress are positive in tension. The conventional cell's a lies along x and its b in the plane of x and y, and tensors are listed as xx, yy, zz, yz, xz and xy. The elastic dipole is minus the formation energy's slope in the strain, with the atoms' chemical potentials fixed. The relaxation volume is that energy's slope in the pressure, where 1 Å³ is 6.24 meV/GPa. It's the crystal's change of volume at a fixed number of sites. An atom's listed neighbours are only its nearest, and may leave out bonds that are over about a tenth longer. A charged defect's values depend on where its electrons go, and have the Fermi level tied to the valence band's top unless they name the conduction band. Where a strain splits either edge, dipoles and slopes take its mean, while the series takes the highest valence state and the lowest conduction one. Under biaxial strain the crystal is a film on the named plane with a free face, and under uniaxial stress a bar along the named direction with free sides, both by linear elasticity. Slopes are for the printed orientation under each equivalent plane or direction. The series takes at each sign the one that lowers the energy most, as if the defect could turn. Each charge is oriented and turned by itself, so the difference of two charges' printed slopes needn't be a level's.", "notes": ["At the charge 0: Another spin lay close in the search, so the spin is uncertain.", "By the search it can also take the charge -1, at which it wasn't strained."], "host_crystal": {"space_group": "F-43m", "a_b_c_Å": {"HSE06": [5.684, 5.684, 5.684], "DD-r²SCAN": [5.658, 5.658, 5.658], "r²SCAN": [5.668, 5.668, 5.668]}, "volume_per_atom_Å3": {"HSE06": 22.95, "DD-r²SCAN": 22.64, "r²SCAN": 22.76}, "bulk_modulus_GPa": {"HSE06": 72, "DD-r²SCAN": 75, "r²SCAN": 72}, "elastic_constants_in_HSE06_GPa": {"C11": 117, "C12": 50, "C44": 60}, "band_gap_eV": {"HSE06": 1.28, "DD-r²SCAN": 1.4, "r²SCAN": 0.96}, "gap_under_pressure_meV_per_GPa": {"HSE06": 117.0, "DD-r²SCAN": 113.9, "r²SCAN": 110.7, "G₀W₀": 123.9}, "dipole_to_add_per_unit_charge_for_the_conduction_band_in_HSE06_eV": [8.4, 8.4, 8.4, 0.0, 0.0, 0.0]}, "states": [{"charge": 1, "net_spin_μB": 1, "structure_in_HSE06": {"point_group_within_0.04_Å": "mm2", "in_words": "One C has 1 Ga at 1.89 Å and 2 As at 1.92 Å, and lies 1.05 Å from a site of Ga, which in the perfect crystal has 4 neighbours at a mean 2.46 Å. One Ga has 1 C at 1.89 Å and 2 As at 2.36 Å, and lies 0.83 Å from a site of Ga, which in the perfect crystal has 4 neighbours at a mean 2.46 Å. The host's other largest moves are As by 0.35 Å, As by 0.35 Å, As by 0.34 Å and As by 0.34 Å. The largest moments, in μB, are 0.55 on C.", "nearest_atoms_Å": ["Ga -0.95 0.00 0.00", "C 0.95 0.00 0.00", "As 1.60 1.28 -1.27", "As 1.60 -1.27 1.28", "As -1.82 -1.55 -1.55", "As -1.81 1.55 1.55"]}, "Bader_charges_and_volumes_in_HSE06": "C -1.17 e and 16.2 Å³; Ga +0.94 e and 16.5 Å³; the perfect host's As -0.82 e and 29.4 Å³; the perfect host's Ga +0.82 e and 16.5 Å³", "elastic_dipole_eV": {"HSE06": [15.2, 2.5, 2.5, 5.0, 0.0, 0.0], "DD-r²SCAN": [15.7, 2.7, 2.7, 5.0, 0.0, 0.0], "r²SCAN": [15.5, 2.7, 2.7, 4.8, 0.0, 0.0]}, "relaxation_volume_Å3": {"HSE06": 14.9, "DD-r²SCAN": 15.0, "r²SCAN": 15.5}, "relaxation_volume_with_the_Fermi_level_at_the_conduction_band_Å3": {"HSE06": 33.7, "DD-r²SCAN": 33.3, "r²SCAN": 33.2}, "slopes_of_the_formation_energy": {"meV_per_%_of_biaxial_strain": {"(0 0 1), (0 1 0)": {"HSE06": -156, "DD-r²SCAN": -161, "r²SCAN": -159}, "(1 0 0)": {"HSE06": 80, "DD-r²SCAN": 81, "r²SCAN": 77}}, "meV_per_%_of_strain_under_uniaxial_stress": {"[1 1 0], [1 -1 0], [1 0 -1], [1 0 1]": {"HSE06": -76, "DD-r²SCAN": -79, "r²SCAN": -78}, "[0 1 1]": {"HSE06": -12, "DD-r²SCAN": -11, "r²SCAN": -11}, "[0 1 -1]": {"HSE06": 90, "DD-r²SCAN": 91, "r²SCAN": 87}}}}, {"charge": 0, "net_spin_μB": 2, "structure_in_HSE06": {"point_group_within_0.04_Å": "mm2", "in_words": "One C has 1 As at 1.83 Å and 2 Ga at 1.97 Å, and lies 1.01 Å from a site of As, which in the perfect crystal has 4 neighbours at a mean 2.46 Å. One As has 1 C at 1.83 Å and 2 Ga at 2.42 Å, and lies 0.82 Å from a site of As, which in the perfect crystal has 4 neighbours at a mean 2.46 Å. The host's other largest moves are Ga by 0.37 Å and Ga by 0.37 Å. The largest moments, in μB, are 0.64 on C and 0.62 on As.", "nearest_atoms_Å": ["As 0.92 0.00 0.00", "C -0.92 0.00 0.00", "Ga -1.58 -1.31 1.31", "Ga -1.58 1.31 -1.31", "Ga 1.80 1.59 1.59", "Ga 1.80 -1.59 -1.59"]}, "Bader_charges_and_volumes_in_HSE06": "C -1.22 e and 17.1 Å³; As -0.03 e and 25.2 Å³", "elastic_dipole_eV": {"HSE06": [12.4, 3.4, 3.4, 3.9, 0.0, 0.0], "DD-r²SCAN": [12.9, 3.6, 3.6, 3.9, 0.0, 0.0], "r²SCAN": [12.5, 3.5, 3.5, 3.9, 0.0, 0.0]}, "relaxation_volume_Å3": {"HSE06": 14.2, "DD-r²SCAN": 14.3, "r²SCAN": 14.4}, "slopes_of_the_formation_energy": {"meV_per_%_of_biaxial_strain": {"(0 0 1), (0 1 0)": {"HSE06": -129, "DD-r²SCAN": -134, "r²SCAN": -131}, "(1 0 0)": {"HSE06": 37, "DD-r²SCAN": 38, "r²SCAN": 37}}, "meV_per_%_of_strain_under_uniaxial_stress": {"[1 1 0], [1 -1 0], [1 0 -1], [1 0 1]": {"HSE06": -63, "DD-r²SCAN": -66, "r²SCAN": -64}, "[0 1 1]": {"HSE06": -22, "DD-r²SCAN": -21, "r²SCAN": -21}, "[0 1 -1]": {"HSE06": 58, "DD-r²SCAN": 59, "r²SCAN": 58}}}}], "levels": [{"transition": "(+1/0)", "above_the_valence_band_eV": {"HSE06": 0.55, "DD-r²SCAN": 0.43, "r²SCAN": 0.25}, "growth_of_its_distance_from_the_valence_band_meV_per_GPa": {"HSE06": -5, "DD-r²SCAN": -4, "r²SCAN": -6}, "growth_of_its_distance_from_the_conduction_band_meV_per_GPa": {"HSE06": 122, "DD-r²SCAN": 118, "r²SCAN": 117}}], "agreement_of_the_methods": "Each of the defect's volumes and slopes has 3 methods. Of the 15 that aren't close to zero, they agree on every sign, and their range is a median 3% of the largest size. They agree on the order of the charges' volumes.", "series_in_HSE06": {"hydrostatic_pressure": {"volume_change_%": [-1.5, 0.0, 1.5], "pressure_GPa": [1.12, 0.0, -1.04], "band_gap_eV": [1.413, 1.285, 1.158], "charge_+1": {"change_in_formation_energy_meV": [101, 0, -99], "the_same_at_the_conduction_band_meV": [229, 0, -225], "mean_distance_from_C_to_its_1_nearest_Ga_Å": [1.888, 1.891, 1.894]}, "charge_0": {"change_in_formation_energy_meV": [97, 0, -94], "mean_distance_from_C_to_its_1_nearest_As_Å": [1.831, 1.834, 1.837]}, "(+1/0)_above_the_valence_band_eV": [0.547, 0.551, 0.555]}, "biaxial_strain_on_(0 0 1)_unless_another_is_named": {"strain_%": [-2.0, -1.0, 0.0, 1.0, 2.0], "stress_GPa": [-2.67, -1.29, 0.0, 1.2, 2.32], "volume_change_per_unit_strain": 1.15, "band_gap_eV": [1.392, 1.342, 1.285, 1.114, 0.947], "rise_of_the_valence_top_beyond_its_mean_slope_meV": [82, 39, 0, 72, 141], "what_spin–orbit_coupling_would_add_to_that_rise_meV": [1, 1, 0, -29, -48], "charge_+1": {"plane": ["(1 0 0)", "(1 0 0)", null, "(0 0 1)", "(0 0 1)"], "change_in_formation_energy_meV": [-93, -45, 0, -85, -176], "the_same_at_the_conduction_band_meV": [15, 12, 0, -256, -513], "mean_distance_from_C_to_its_1_nearest_Ga_Å": [1.89, 1.89, 1.891, 1.894, 1.898]}, "charge_0": {"plane": ["(1 0 0)", "(1 0 0)", null, "(0 0 1)", "(0 0 1)"], "change_in_formation_energy_meV": [-86, -40, 0, -128, -253], "mean_distance_from_C_to_its_1_nearest_As_Å": [1.827, 1.831, 1.834, 1.836, 1.837]}, "(+1/0)_above_the_valence_band_eV": [0.557, 0.556, 0.551, 0.508, 0.474]}, "uniaxial_stress_along_[1 1 0]_unless_another_is_named": {"strain_%": [-1.0, 0.0, 1.0], "stress_GPa": [-1.25, 0.0, 1.19], "volume_change_per_unit_strain": 0.56, "band_gap_eV": [1.27, 1.285, 1.2], "rise_of_the_valence_top_beyond_its_mean_slope_meV": [59, 0, 34], "what_spin–orbit_coupling_would_add_to_that_rise_meV": [-24, 0, -7], "charge_+1": {"direction": ["[0 1 -1]", null, "[1 1 0]"], "change_in_formation_energy_meV": [-33, 0, -45], "the_same_at_the_conduction_band_meV": [-48, 0, -129], "mean_distance_from_C_to_its_1_nearest_Ga_Å": [1.891, 1.891, 1.893]}, "charge_0": {"direction": ["[0 1 -1]", null, "[1 1 0]"], "change_in_formation_energy_meV": [-59, 0, -64], "mean_distance_from_C_to_its_1_nearest_As_Å": [1.832, 1.834, 1.835]}, "(+1/0)_above_the_valence_band_eV": [0.525, 0.551, 0.532]}}, "run_times": ["HSE06 relaxation and search for lower states of the perfect supercell, in the DFT code (256 atoms): 90 s on one H200.", "HSE06 relaxation and search for lower states, in the DFT code, 2 runs (257 atoms): 100 to 127 s each on one H100.", "HSE06 relaxations and searches for lower states under strain of the perfect supercell, in the DFT code, 5 runs (256 atoms): 166 to 311 s each on one H200.", "HSE06 relaxations and searches for lower states under strain, in the DFT code, 2 runs (257 atoms): 697 to 725 s each on one H100.", "r²SCAN relaxation and search for lower states of the perfect supercell, in the DFT code (256 atoms): 281 s on 32 vCPUs (AMD EPYC).", "r²SCAN relaxation, in the DFT code, 2 runs (257 atoms): 395 to 661 s each on 32 vCPUs (AMD EPYC 9755).", "HSE06 relaxation, in the DFT code, 2 runs (257 atoms): 41 to 42 s each on one H100.", "DD-r²SCAN relaxation and search for lower states of the perfect supercell, in the DFT code (256 atoms): 122 s on one H200.", "DD-r²SCAN relaxation and search for lower states, in the DFT code, 2 runs (257 atoms): 125 to 158 s each on one H100.", "r²SCAN relaxation and search for lower states, in the DFT code, 2 runs (257 atoms): 984 to 1,459 s each on 32 vCPUs (AMD EPYC 9755)."]}